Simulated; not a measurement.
{"formula": "Fr2TmAgCl6", "space_group": "Fm-3m", "property": "orbital make-up of the electronic states", "method": {"name": "r²SCAN+rVV10, with Löwdin's projections of the states", "program": "our DFT code", "known_error": "In our tests on 61 crystals, our DFT code and VASP agreed within 0.05 eV on a centre and 1 point on a share nine times in ten, but another choice of orbitals often changes a share by 10 to 60% of itself, and typically moves a centre by 0.1 eV, or by 0.3 for an early metal's d and 0.7 for a metal's p."}, "notes": ["Our DFT code projects the states on free atoms' orbitals, made orthogonal by Löwdin's method, and our own script averages over energy, so counts and shares are approximate.", "A shell's centre is the mean energy of the middle 80% of its filled states, over all its element's atoms, and its marks are the means around their 10% and 90% points. Its count includes its share of the bonds, so a formally empty shell has one too.", "Energies are from the valence-band top, and states are counted down to −12 eV, or −17 for Tm 5d and Cl 3p. A shell may have gaps between its marks, so its centre is a mean and needn't be a level. Weight in a distant band can pull a mark far out, and the centre too.", "The shares of the highest filled and the lowest empty state are means over any states that are degenerate with them. Those within 0.3 eV can differ, since a flatter band nearby can outweigh that state.", "The d shell of Tm is wide enough to take in part of the neighbours' states, so its weight in the filled states can be too high.", "The values leave out spin–orbit coupling.", "The remaining notes are on the crystal's structure and ground state.", "Nearly all the compounds of Fr from which the hull is built are copies of like elements' compounds, so a missing competing phase is likelier than usual.", "Tm is calculated as trivalent, with its 4f electrons held in the core, so their moment and levels are left out. Its PAW file is pslibrary's, regenerated with an added f projector that was set by agreement with VASP.", "Tm's empty 4f level may really lie below the conduction band, and narrow the gap.", "r²SCAN+rVV10 puts Cu's and Ag's filled d levels too high, so such a compound's gap is typically 1 to 2 eV too narrow, and can close.", "The ground state's values with spin–orbit coupling are our DFT code's without it, plus the changes that VASP finds in r²SCAN, since our DFT code can't add it with our PAW files that hold 4f electrons in the core."], "caution": "Some of these results are doubtful; see the notes after them.", "structure": {"cell": {"a": 10.606}, "sites": [["Fr", "8c", 0.25, 0.25, 0.25], ["Ag", "4a", 0, 0, 0], ["Tm", "4b", 0.5, 0.5, 0.5], ["Cl", "24e", 0.2565, 0, 0]], "relaxed_in": "r²SCAN+rVV10", "starting_structure": "a guess, made by putting other elements into another crystal's structure, with its cell estimated from like compounds, by learned potentials and a fit to DFT's volumes"}, "values": {"filled_shells": {"Ag 4d": {"electrons_per_atom": 9.9, "centre_eV": -1.43, "lower_mark_eV": -3.2, "upper_mark_eV": -0.2}, "Tm 5d": {"electrons_per_atom": 1.8, "centre_eV": null, "lower_mark_eV": null, "upper_mark_eV": -1.5}, "Cl 3p": {"electrons_per_atom": 5.6, "centre_eV": -2.16, "lower_mark_eV": -3.6, "upper_mark_eV": -1.0}}, "shares_within_0.3_eV_of_the_valence_band_top_percent": {"Ag 4d": 56, "Cl 3p": 39, "Tm 5d": 2, "the rest": 3}, "shares_within_0.3_eV_of_the_conduction_band_bottom_percent": {"Cl 3p": 4, "Tm 5d": 1, "the rest": 96}, "shares_of_the_highest_filled_state_percent": {"Ag 4d": 53, "Cl 3p": 45, "the rest": 2}, "shares_of_the_lowest_empty_state_percent": {"Cl 3p": 1, "the rest": 99}}, "ground_state": {"method": "r²SCAN+rVV10", "program": "our DFT code", "energy_above_hull_meV_per_atom": 0, "magnetic_order_without_4f_moments": "none"}, "notes_on_the_results": {"notes": ["Part of Tm 5d lies far down, among the s bands, which pull its lower mark down to −14.3 eV, and can pull its centre too, which comes out at −4.65 eV, so neither is given as a value.", "The rest of the states lies in shells that aren't named, such as most elements' outer s, or in no orbital, as between the atoms. At the conduction-band bottom it is so large that the named shells are a poor description. Most metals' empty p shells aren't projected on, so their neighbours' counts and shares take in part of that weight."]}, "run_times": {"this_property": ["Our DFT code, r²SCAN+rVV10 single point with density of states (10 atoms, 4×4×4 k-mesh, 9×9×9 k-mesh for the density of states): 18 s on 16 vCPUs (Intel Xeon)."]}}